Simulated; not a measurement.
{"property": "local vibrational modes of a defect", "host": "wurtzite AlN", "formula": "AlN", "defect": "an interstitial H", "symbol": "H_i", "charge": "-1", "space_group_of_the_host": "P6_3mc", "series": ["Local modes of an interstitial atom in wurtzite AlN", "Local modes of H_i in wurtzite AlN, by charge", "Local modes of H_i(-1) across hosts"], "method": "Every value is calculated by DFT, and not measured, in the plane-wave PAW program VASP 6.6.1, and is in the meta-GGA r²SCAN unless it's under another method's name. The cell has 72 sites, on the lattice of r²SCAN in our DFT code, with one mean-value k-point, a cutoff of 500 eV and the PAW files Al, H_GW and N_GW_new. Its charge has a uniform background, and its forces no correction for that. Each run began with a rough one in PBEsol, from neutral atoms, whose mismatch in charge can set off a BRMIX warning there. The form and spin that it starts from were the lowest at this charge in HSE06, in a search of many sites, shapes and spins in our DFT code, on an earlier build, in which this charge is stable for some Fermi levels. That leaves out states whose carrier spreads into the host's bands. Such a search misses a lower form in about 4% of cases. r²SCAN relaxed that start, and moved the light atom (H#1) by ±0.02 Å along three axes. The other force constants began as the perfect supercell's in r²SCAN, with guessed springs for new bonds. Those that a local mode needs were then calculated, by further moves along it, until at least 95% of it lay along calculated moves. That analysis is by our own code. To compare methods, the screened hybrid HSE06 and the GGAs PBEsol and RPBE were each set to relax the defect in that cell, and to move it there along the highest of those modes, up to three (only the highest of a degenerate set), allowing for a small change in their shape. All keep that one lattice. Each method's own would change its values. There is no dispersion term, spin–orbit coupling, temperature or zero-point expansion of the lattice.", "lab_check": "For modes of H, r²SCAN passed a check against 43 measured lines, mostly stretches, in Si, Ge, III–V and II–VI compounds and oxides. Taking the anharmonic fundamental where one is given, it was 3.3% off on average and 12% at worst, and its changes between defects in one host were 15% off, with the right sign in all 61 that were over 3%. Ten of those stretches have only a harmonic value, which was 5% too high on average. With the same anharmonic shifts, HSE06 was about 4% off (mostly too high), PBEsol 6% (mostly too low) and RPBE 3%. Over both H and heavier atoms, 45 isotope shifts were 4.6% off. Most of the measured lines were read in abstracts, reviews and tables, and no mode in a gap of the host's bands was among them.", "known_error": "In 95 defects in oxides, nitrides and other crystals with wide gaps, a cell of about twice this size changed local modes by 0.5% on average and 2.6% at most, but for one that relaxed otherwise. A 2×2×2 k-mesh changed those of about 120 defects by 0.2% on average and 3% at most. Harder PAW files at 950 eV changed 115 defects' modes by 0.5% on average and 7% at most. Moving every atom changed three defects' by at most 0.2%. A mode near a band's edge can count as local in one cell and not in another, and one can be missed if it's weakly localised, above all in a gap, or if it lies mostly on a displaced neighbour. Under 1,000 cm⁻¹ HSE06's values, which come from its forces, are now and then rough. ", "definitions": "A local mode here lies outside the perfect crystal's phonon bands (over 1% above their top, or in a gap and 2.5% clear of them), and has at least 30% of its kinetic energy on the light atoms and their neighbours. The defect's other atoms may have modes of their own, which are given apart, and only where they were calculated and lie over 2% above the bands. The point group is that of the atoms within about 3 Å of the defect, to 0.05 Å. Modes that it makes degenerate are given as one, at their mean, since the cell's shape and its k-points can split them, and can lower the point group too. Wavenumbers are harmonic unless they're called anharmonic, and are for each element's commonest isotope. Whether a mode shows in infrared absorption or Raman scattering isn't calculated. A light atom's force constants and own wavenumbers are with every other atom held, along its three principal axes, and aren't lines of a spectrum. Its quartiles are those of the wavenumbers among which its kinetic energy along that axis is shared once all atoms move. Inside the host's bands these are rough, since they rest mostly on the perfect crystal's force constants, and are no sharp lines. A small v is a vacancy.", "structure_in_r²SCAN": {"shape": "One H lies between the sites, with 3 Al at 1.74 to 1.75 Å.", "point_group": "C3v", "atoms_Å": {"H#1": "0.000 0.000 0.000", "Al#2": "-0.001 1.650 -0.565", "Al#3": "1.430 -0.825 -0.565", "Al#4": "-1.431 -0.827 -0.568"}, "largest_force_left_eV/Å": 0.004}, "electrons_in_r²SCAN": {"net_spin_μB": 0, "least_gap_within_one_spin_at_the_k_point_eV": 4.55, "energies_of_other_net_spins_above_it_unrelaxed_eV": {"2 μB": 4.84}}, "top_of_the_host's_phonon_bands_in_r²SCAN": "898 cm⁻¹, from the force constants of a perfect cell of 160 sites. Those lack the long-range field of the longest longitudinal optical waves, which may lie higher, or in a gap. Without that field a gap among the optical bands can also close, and a mode in it then isn't listed.", "local_modes": [{"r²SCAN_wavenumber_cm⁻¹": 1710, "degeneracy": 2, "split_in_this_cell_into_cm⁻¹": [1710, 1709], "lies": "90% above the host's phonon bands", "shares_of_its_kinetic_energy": {"H#1": 0.97}, "isotopes_in_r²SCAN": [{"change": "D in place of H at H#1", "wavenumber_cm⁻¹": 1229, "shift_cm⁻¹": -480.6, "ratio_of_H's_to_D's": 1.391}], "by_method_cm⁻¹": {"r²SCAN": 1710, "HSE06": 1689, "PBEsol": 1641, "RPBE": 1661, "r²SCAN on a shifted 2×2×2 k-mesh": 1711}, "methods'_range_as_%_of_their_mean": 4.1}, {"r²SCAN_wavenumber_cm⁻¹": 1384, "degeneracy": 1, "lies": "54% above the host's phonon bands", "shares_of_its_kinetic_energy": {"H#1": 0.95}, "moves_for_a_longest_of_1": {"H#1": "0.01 0.01 1.00"}, "changes_of_bonds_with_those_moves": {"H#1–Al#2": 0.32, "H#1–Al#3": 0.32, "H#1–Al#4": 0.35}, "direction_of_H#1's_move": "1° from the c axis", "isotopes_in_r²SCAN": [{"change": "D in place of H at H#1", "wavenumber_cm⁻¹": 1012, "shift_cm⁻¹": -372.1, "ratio_of_H's_to_D's": 1.368}], "by_method_cm⁻¹": {"r²SCAN": 1384, "HSE06": 1373, "PBEsol": 1330, "RPBE": 1342, "r²SCAN on a shifted 2×2×2 k-mesh": 1386}, "methods'_range_as_%_of_their_mean": 4.0}], "light_atoms_in_r²SCAN": [{"atom": "H#1", "neighbours_Å": {"Al#2": 1.744, "Al#3": 1.745, "Al#4": 1.748}, "principal_axes": [{"axis": "0.44 0.90 -0.01", "force_constant_eV/Å²": 10.6, "own_wavenumber_cm⁻¹": 1689, "quartiles_cm⁻¹": [1710, 1710, 1710]}, {"axis": "-0.90 0.44 0.01", "force_constant_eV/Å²": 10.6, "own_wavenumber_cm⁻¹": 1688, "quartiles_cm⁻¹": [1710, 1710, 1710]}, {"axis": "-0.01 -0.01 -1.00", "force_constant_eV/Å²": 6.83, "own_wavenumber_cm⁻¹": 1358, "quartiles_cm⁻¹": [1380, 1380, 1380]}], "harmonic_zero_point_energy_saved_by_D_meV": 85}], "bonds_by_method_Å": {"mean from H#1 to Al#2, Al#3 and Al#4": {"r²SCAN": 1.746, "HSE06": 1.755, "PBEsol": 1.763, "RPBE": 1.758, "r²SCAN on a shifted 2×2×2 k-mesh": 1.746}}, "host_crystal": {"primitive_cell_Å": ["3.1071 0.0000 0.0000", "-1.5536 2.6908 0.0000", "0.0000 0.0000 4.9789"], "supercell_matrices": {"72 sites": [[-3, -1, -1], [3, 1, -1], [0, -3, 1]]}}, "run_times": ["r²SCAN relaxation, force constants and local modes, in VASP, in the small cell (73 atoms): 708 s on 16 vCPUs (AMD EPYC).", "HSE06 relaxation and displacements, in VASP, in the small cell (73 atoms): 666 s on 16 vCPUs (AMD EPYC).", "PBEsol relaxation and displacements, in VASP, in the small cell (73 atoms): 184 s on 16 vCPUs (AMD EPYC).", "RPBE relaxation and displacements, in VASP, in the small cell (73 atoms): 98 s on 16 vCPUs (AMD EPYC).", "r²SCAN relaxation and displacements, in VASP, in the small cell, on a 2×2×2 k-mesh (73 atoms): 879 s on 16 vCPUs (AMD EPYC).", "r²SCAN single point at another spin, in VASP, in the small cell (73 atoms): 89 s on 16 vCPUs (AMD EPYC)."]}